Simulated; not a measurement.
{"property": "segregation of a dopant, solute or vacancy to a planar fault", "host": "AlN", "host_structure": "wurtzite", "fault": "I1 stacking fault on (0 0 0 1)", "guest": "Ti on a site of Al, at a charge of +1", "series": ["Guests on sites of Al at the I1 stacking fault on (0 0 0 1) in wurtzite AlN"], "definition": "A segregation energy is that of the cell with the guest at a site, less that with it at the reference, 13.4 Å from the fault's middle. A negative one means that the fault binds the guest. The cell has a uniform background of opposite charge, and no free carriers. The record is for this charge alone, which needn't be the stable one. The fault is polar: in r²SCAN an electron's potential energy steps by −0.291 eV across it, as the height rises towards the cation face. So a positive guest lies 0.291 eV higher anywhere above the fault, until free carriers screen the step. Its energies are shifted to count from the crystal on the other side, with the repeated cell's own field taken out. Every method takes r²SCAN's step, so they agree more than they otherwise would.", "method": "r²SCAN, with plane waves and PAW, in a fixed periodic cell of 264 sites, in which the faults lie 27 Å apart and the guest 10.8 Å from its images. The learned potential PET-MAD, which knows no charge, relaxed 24 starts, with the guest or its neighbours pushed off each site. r²SCAN relaxed every atom, from each ideal site, shaken and without symmetry. The plane waves faded out smoothly about a cutoff of 510 eV, with Gaussian smearing of 0.01 eV, and energies are taken to zero width. The k-mesh was 2×2×1, shifted off Γ. The DFT code's search for lower electronic states ran on each final structure, and included magnetic ones. HSE06 and PBEsol repeated the main sites as single points on r²SCAN's structures, at 480 and 480 eV. The structures were scaled by 1.002 for PBEsol, which brings the pure host to that functional's own volume. There is no spin–orbit coupling, and no vibration or temperature. Neighbours are listed out to 2.30 Å, or to 1.22 times the nearest one's distance if that is more.", "known_errors": "No segregation energy has been checked against a measurement. Wider or longer cells moved ten guests' energies by 0.003 eV (3%) on average, and at most by 0.019. A search with about three times the starts, and harder shakes, changed one of 32 cases drawn at random by over 0.01 eV: an interstitial H, by 0.08. None of those guests had a lone pair.", "segregation_energy_on_the_site_nearest_the_fault's_middle_eV": {"r2SCAN": 0.052, "HSE06": 0.057, "PBEsol": 0.058}, "agreement": "The methods agree on the sign. They span 0.006, or 11% of their mean size.", "lowest_site_near_the_fault": {"height_ang": -3.45, "segregation_energy_eV": {"r2SCAN": 0.01, "HSE06": 0.009, "PBEsol": 0.015}}, "sites": [{"height_ang": -0.96, "segregation_energy_eV": {"r2SCAN": 0.052, "HSE06": 0.057, "PBEsol": 0.058}, "r2SCAN": {"without_the_guest": {"stacking": "cubic", "neighbours_ang": "3 N at 1.889, 1 N at 1.911", "bader_charge_e": 2.5}, "neighbours_ang": "3 N at 1.914, 1 N at 1.942", "move_off_the_site_ang": 0.05, "bader_charge_e": 2.05, "gap_on_a_mesh_that_misses_the_band_edges_eV": 3.48}}, {"height_ang": 1.55, "segregation_energy_eV": {"r2SCAN": 0.286, "HSE06": 0.278, "PBEsol": 0.277}, "r2SCAN": {"without_the_guest": {"stacking": "hexagonal", "neighbours_ang": "3 N at 1.893, 1 N at 1.898", "bader_charge_e": 2.5}, "neighbours_ang": "4 N at 1.917", "move_off_the_site_ang": 0.02, "bader_charge_e": 2.04, "gap_on_a_mesh_that_misses_the_band_edges_eV": 3.33}}, {"height_ang": -3.45, "segregation_energy_eV": {"r2SCAN": 0.01, "HSE06": 0.009, "PBEsol": 0.015}, "r2SCAN": {"without_the_guest": {"stacking": "hexagonal", "neighbours_ang": "3 N at 1.889, 1 N at 1.899", "bader_charge_e": 2.5}, "neighbours_ang": "3 N at 1.916, 1 N at 1.927", "move_off_the_site_ang": 0.05, "bader_charge_e": 2.05, "gap_on_a_mesh_that_misses_the_band_edges_eV": 3.52}}, {"height_ang": 4.04, "segregation_energy_eV": {"r2SCAN": 0.303}, "r2SCAN": {"without_the_guest": {"stacking": "hexagonal", "neighbours_ang": "3 N at 1.889, 1 N at 1.898", "bader_charge_e": 2.5}, "neighbours_ang": "3 N at 1.916, 1 N at 1.924", "move_off_the_site_ang": 0.05, "bader_charge_e": 2.05, "gap_on_a_mesh_that_misses_the_band_edges_eV": 3.25}}, {"height_ang": 11.52, "segregation_energy_eV": {"r2SCAN": 0.292}, "r2SCAN": {"without_the_guest": {"stacking": "hexagonal", "neighbours_ang": "3 N at 1.889, 1 N at 1.898", "bader_charge_e": 2.5}, "neighbours_ang": "3 N at 1.916, 1 N at 1.925", "move_off_the_site_ang": 0.05, "bader_charge_e": 2.05, "gap_on_a_mesh_that_misses_the_band_edges_eV": 3.36}}, {"height_ang": -13.41, "role": "the reference", "stands_at_eV": 0.0, "r2SCAN": {"without_the_guest": {"stacking": "hexagonal", "neighbours_ang": "3 N at 1.889, 1 N at 1.898", "bader_charge_e": 2.5}, "neighbours_ang": "3 N at 1.916, 1 N at 1.925", "move_off_the_site_ang": 0.05, "bader_charge_e": 2.05, "gap_on_a_mesh_that_misses_the_band_edges_eV": 3.42}}], "clean_fault_r2SCAN": {"energy_mJ_per_m2": 105, "expansion_along_the_normal_ang": 0.036, "volume_for_each_site_ang3": 10.42}, "perfect_crystal_r2SCAN": {"space_group": "P6_3mc (186)", "unstrained_cell_to_which_the_indices_refer": {"a_ang": 3.107, "b_ang": 3.107, "c_ang": 4.979, "alpha": 90.0, "beta": 90.0, "gamma": 120.0}, "bulk_modulus_at_fixed_shape_and_sites_GPa": 211, "unstrained_gap_eV": 4.91}, "structures_r2SCAN": {"about": "The atoms are those nearest the guest, in Å from it, with z along the fault's normal.", "cell_ang": [[9.321, -5.382, 0.0], [0.0, 10.763, 0.0], [-1.554, 0.897, 27.42]], "at_a_height_of_-0.96_ang": ["Ti 0.000 0.000 0.000", "N 0.000 1.831 -0.560", "N -1.585 -0.915 -0.560", "N 1.585 -0.915 -0.560", "N 0.000 0.000 1.942", "N 0.000 0.000 -3.009", "Al 0.000 1.814 -2.492", "Al -1.571 -0.907 -2.493", "Al 1.571 -0.907 -2.493", "Al 1.583 2.718 0.053", "Al -3.145 0.012 0.053", "Al -1.583 2.718 0.053", "Al 3.145 0.012 0.053", "Al -1.562 -2.730 0.053", "Al 1.562 -2.730 0.053", "Al -1.578 0.911 2.576", "Al 1.578 0.911 2.576", "Al 0.000 -1.822 2.576"], "at_the_reference": ["Ti 0.000 0.000 0.000", "N 1.587 0.916 -0.561", "N 0.000 -1.832 -0.561", "N -1.587 0.916 -0.561", "N 0.000 0.000 1.925", "N 0.000 0.000 -3.010", "Al 1.570 0.906 -2.493", "Al 0.000 -1.814 -2.493", "Al -1.571 0.906 -2.493", "Al 1.580 0.912 2.552", "Al 0.000 -1.825 2.552", "Al -1.580 0.912 2.552", "Al 1.563 2.729 0.051", "Al 3.145 -0.011 0.051", "Al -1.563 2.729 0.051", "Al -1.582 -2.718 0.051", "Al 1.582 -2.718 0.051", "Al -3.145 -0.011 0.051"]}, "run_times": ["r²SCAN relaxation of the perfect crystal, in the DFT code (4 atoms): 10 s on 8 vCPUs (AMD EPYC).", "r²SCAN relaxation of a fault, with single points of it and of the perfect crystal, in the DFT code, 2 runs (22 to 38 atoms): 43 to 101 s each on 16 vCPUs (AMD EPYC).", "a search of a guest's sites and forms on the learned potential PET-MAD (264 atoms): 148 s on 16 vCPUs (AMD EPYC).", "r²SCAN runs of the wide cell without a guest, in the DFT code, 2 runs (264 atoms): 14 to 72 s each on 16 vCPUs (AMD EPYC).", "r²SCAN relaxation and single point of a guest at one site, in the DFT code, 6 runs (264 atoms): 223 to 273 s each on 16 vCPUs (AMD EPYC).", "HSE06 single points on r²SCAN's structures, in the DFT code (264 atoms): 3,163 s on 32 vCPUs (AMD EPYC 9755).", "PBEsol search for the perfect crystal's volume, in the DFT code (4 atoms): 4 s on 8 vCPUs (AMD EPYC).", "PBEsol single points on r²SCAN's structures, in the DFT code, 4 runs (264 atoms): 129 to 310 s each on 16 vCPUs (AMD EPYC 9755, Intel Xeon 6975P-C)."]}